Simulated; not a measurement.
{"series": "Adsorption of CO on α-Al₂O₃(0001)", "what_changes": "how the surface is ended", "about": "These values are gathered from the members' own records, and the series may have further members that aren't given here. A pair of members is compared in the methods that have both. The methods disagree on it if two put it in opposite orders, each by more than any stated margin, and it's otherwise too close to tell if one is within that margin. Signs are counted likewise. A percentage is null where the mean size is within the margin. Agreement between methods doesn't show that they're right.", "quantities": [{"quantity": "adsorption energy, in eV", "methods_and_checks": ["Plane-wave PAW DFT, with one adsorbate in a periodic slab's cell. A learned potential proposed the poses, r²SCAN+rVV10 relaxed the best, and the other functionals took its lowest structure, which they relaxed again on metals and left as it was elsewhere, so another form may be lower in them. Each value is for the lowest structure found in which the adsorbate stays whole, counted from the clean slab and the free adsorbate, and is negative for binding. A member that reacted in every start, or in effect in its lowest structure, is missing. Reactions weren't searched for and no barrier was calculated, so a member with no remark on a lower product may be only metastable too. Members can also differ in their cell, as each one's coverage shows, and unlike surfaces in their slab's thickness and in how fully they're ended."], "members": [{"member": "bare α-Al₂O₃(0001)", "note": "0.7 per nm²; C bonded to the surface's Al at 2.15 Å", "r²SCAN+rVV10": -0.75, "rev-vdW-DF2": -0.68, "RPBE-D3": -0.63, "HSE06-D3": -0.73, "ωB97M-V": -0.63}, {"member": "chlorinated α-Al₂O₃(0001), with 5.1 terminal Cl and 5.1 bridging OH per nm²", "note": "0.7 per nm²; no bond to the surface; its class is unchecked against measurements", "r²SCAN+rVV10": -0.26, "rev-vdW-DF2": -0.22, "RPBE-D3": -0.19, "HSE06-D3": -0.27, "ωB97M-V": -0.22}, {"member": "fluorinated α-Al₂O₃(0001), with 15.3 bridging F per nm²", "note": "0.7 per nm²; no bond to the surface; its class is unchecked against measurements", "r²SCAN+rVV10": -0.11, "rev-vdW-DF2": -0.1, "RPBE-D3": -0.12, "HSE06-D3": -0.14, "ωB97M-V": -0.11}, {"member": "fluorinated α-Al₂O₃(0001), with 5.1 terminal F and 5.1 bridging F per nm²", "note": "0.7 per nm²; C bonded to the surface's Al at 2.25 Å; its class is unchecked against measurements", "r²SCAN+rVV10": -0.44, "rev-vdW-DF2": -0.35, "RPBE-D3": -0.27, "HSE06-D3": -0.36, "ωB97M-V": -0.34}, {"member": "hydroxylated α-Al₂O₃(0001), with 15.3 bridging OH per nm²", "note": "0.7 per nm²; no bond to the surface; its class is unchecked against measurements", "r²SCAN+rVV10": -0.23, "rev-vdW-DF2": -0.2, "RPBE-D3": -0.24, "HSE06-D3": -0.24, "ωB97M-V": -0.21}, {"member": "hydroxylated α-Al₂O₃(0001), with 5.1 terminal OH and 5.1 bridging OH per nm²", "note": "0.7 per nm²; no bond to the surface; its class is unchecked against measurements", "r²SCAN+rVV10": -0.31, "rev-vdW-DF2": -0.25, "RPBE-D3": -0.25, "HSE06-D3": -0.31, "ωB97M-V": -0.24}], "agreement": {"margin": 0.05, "all methods": {"on_each_member's_sign": {"agree": 6, "disagree": 0}, "on_each_pair's_order": {"agree": 10, "disagree": 0, "too_close_to_tell": 5}}, "rev-vdW-DF2 against r²SCAN+rVV10": {"on_each_member's_sign": {"agree": 6, "disagree": 0}, "on_each_pair's_order": {"agree": 12, "disagree": 0, "too_close_to_tell": 3}, "mean_difference": 0.05, "mean_absolute_difference_as_percent_of_the_mean_size": 14.3, "mean_absolute_difference_in_changes_between_members_as_percent_of_their_mean_size": 13.9}, "RPBE-D3 against r²SCAN+rVV10": {"on_each_member's_sign": {"agree": 6, "disagree": 0}, "on_each_pair's_order": {"agree": 10, "disagree": 0, "too_close_to_tell": 5}, "mean_difference": 0.0667, "mean_absolute_difference_as_percent_of_the_mean_size": 21.0, "mean_absolute_difference_in_changes_between_members_as_percent_of_their_mean_size": 33.5}, "HSE06-D3 against r²SCAN+rVV10": {"on_each_member's_sign": {"agree": 6, "disagree": 0}, "on_each_pair's_order": {"agree": 12, "disagree": 0, "too_close_to_tell": 3}, "mean_difference": 0.00833, "mean_absolute_difference_as_percent_of_the_mean_size": 7.1, "mean_absolute_difference_in_changes_between_members_as_percent_of_their_mean_size": 16.8}, "ωB97M-V against r²SCAN+rVV10": {"on_each_member's_sign": {"agree": 6, "disagree": 0}, "on_each_pair's_order": {"agree": 12, "disagree": 0, "too_close_to_tell": 3}, "mean_difference": 0.0583, "mean_absolute_difference_as_percent_of_the_mean_size": 16.7, "mean_absolute_difference_in_changes_between_members_as_percent_of_their_mean_size": 22.4}}}]}